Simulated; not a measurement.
{"material": "Fm-3m CoSi₂(111) on C2/m In₂Ge₂O₇(010)", "family": "metals on semiconductors and insulators", "design": {"substrate": "In2Ge2O7", "film": "CoSi2", "fit": 1}, "method": "One abrupt interface between two stoichiometric slabs in vacuum, at 0 K, with the film strained to the substrate. Indices are on the axes of each space group's standard setting. Each crystal was relaxed beforehand in r²SCAN+rVV10 in VASP. The learned potential PET-MAD ranked its faces and endings, and with D3 chose the arrangement, and but for magnetic metals and some other magnets set the film's thinning and inner displacements and each slab's far face, which DFT holds as they are. r²SCAN+rVV10 in our DFT code (PAW, 480 eV, dipole correction) relaxed up to 6 Å on each side of the interface, and the same atoms of each slab alone, for up to three pairs of endings. The values are those of the pair with the highest work of separation less the cost of its two cuts, which is the potential's less what the bare slabs gain in DFT. Band edges are those of the unstrained bulk crystals in HSE06, plus any spin–orbit shift from r²SCAN in VASP, lined up by the atoms' potentials in each slab's middle, and followed to the interface along any field there.", "check_against_measurements": {"summary": "The barriers were compared with published measurements on 249 pairs, whatever face was measured and with a pair's two barriers related by its measured gap, and were 0.45 eV off for electrons and 0.53 for holes (root mean square), with the largest misses on wide gaps. Their differences between two substrates under one metal beat predicting none, though for electrons only narrowly without the gaps of over 5 eV, but those between two metals on one substrate didn't: they were 0.44 eV off against 0.38, though 70% of those measured at 0.2 eV or more had the right sign. The works were compared with those of 62 pairs, mostly from liquid drops on ceramics or glass and then raised by 28% (the median by which the solid metals' calculated surface energies exceed their liquids' measured surface tensions), and were 0.76 J/m² too high on average, most of all on nitrides, SiC and diamond, and their differences were worse than predicting none (1.04 against 0.54 J/m²). The dipole is unchecked. Where two metals' barriers were calculated to differ by 0.65 eV or more, the measured difference was typically a third of that, so a ranking of metals is the calculation's, and may not hold in real contacts. The 25 electron barriers that were calculated at 0.6 eV or less, with 1.5 eV or more for holes, were 0.5 eV too low on average. About a fifth of the library was added after this comparison: most of its magnets, ordered alloys and semimetals, every crystal of over 24 atoms, and those with Pr, Nd or a noble gas. Eleven electron barriers with those metals, seven of them Cr's, were then 0.77 eV off, or 0.43 without Cr on BN, which was 2.2 eV too low. Three more were stopped unfinished.", "properties": {"electron barrier": {"bar": "missed, with an error in a change of substrate of 0.63 eV, against a bar of 0.40 and 1.31 for predicting no change", "least_change_taken_as_resolved": "0.65 eV"}, "hole barrier": {"bar": "missed, with an error in a change of substrate of 0.80 eV, against a bar of 0.40 and 1.71 for predicting no change", "least_change_taken_as_resolved": "0.8 eV"}}, "failed": {"a barrier's change between two metals on one substrate": "an error of 0.44 eV, against a bar of 0.40 and 0.38 for predicting no change", "work of separation": "an error in a change of 1.04 J/m², against a bar of 0.45 and 0.54 for predicting no change"}}, "known_limit": "Against measurements of liquid metals on crystals with a gap, this method's works of separation did worse than predicting no change. They are those of ideal, clean faces, and can be many times the measured ones, above all on diamond, SiC and nitrides.", "warnings": ["Nothing tests how far the two crystals would react in time, or whether this interface could be grown. Other faces, endings or oxygen contents can give very different values."], "caution": "Some of these results are doubtful; see the notes after them.", "substrate": {"formula": "In2Ge2O7", "space_group": "C2/m", "lattice_lengths_A": [6.693, 8.808, 4.938], "face": "(010)", "cells_in_the_ending": 1, "outer_planes_before_relaxing": "InO₂, Ge₂O₃ at 1.7 Å", "on_the_relaxed_bare_face": "each element's outermost atom lies at a depth of 0.0 Å for O, 0.2 Å for In and 1.5 Å for Ge", "hse06_gap_eV": 3.88, "r2scan_rvv10_gap_without_spin_orbit_coupling_eV": 2.72, "spin_orbit_coupling_included": true, "bare_ionisation_energy_eV": 8.25, "bare_electron_affinity_eV": 4.37}, "film": {"formula": "CoSi2", "space_group": "Fm-3m", "lattice_lengths_A": [5.308, 5.308, 5.308], "face": "(111)", "cells_in_the_ending": 1, "outer_planes_before_relaxing": "Si, Co at 0.8 Å, Si at 1.5 Å", "on_the_relaxed_bare_face": "each element's outermost atom lies at a depth of 0.0 Å for Si and 0.6 Å for Co", "note": "The lattice lengths are the unstrained crystal's, and the bare levels the strained film's.", "bare_work_function_eV": 5.25}, "fit": "8 cells of CoSi₂(111) on 3 of In₂Ge₂O₇(010), with [10-1] along [101], in 96.9 Å² and 261 atoms; the film is strained by +1.4% and −2.1% in the plane and +0.5% along its normal", "values": {"electron_barrier_eV": -0.03, "hole_barrier_eV": 3.91, "work_of_separation_J_per_m2": 1.85, "shortest_distance_across_A": 1.71, "interface_dipole_eV": 0.91}, "standard_errors": {"electron_barrier_eV": 0.2, "hole_barrier_eV": 0.2, "interface_dipole_eV": 0.2}, "definitions": {"electron_barrier_eV": "The substrate's conduction edge less the Fermi level.", "hole_barrier_eV": "The Fermi level less the substrate's valence edge.", "work_of_separation_J_per_m2": "The energy to part the interface into two relaxed slabs, with the film still strained.", "shortest_distance_across_A": "The shortest distance between an atom of the substrate and one of the film.", "interface_dipole_eV": "How far joining raises the film's levels against the substrate's, from where a common vacuum level puts them.", "standard_errors": "Rough allowances for tied endings, a field in a slab, charge in r²SCAN's bands or a semimetal's gap on the k-mesh. They aren't statistical, and leave out the method's own error."}, "search": ["the learned potential PET-MAD, with D3's dispersion, relaxed 32 placings, and has a work of separation of 1.87 J/m² for this one", "In₂Ge₂O₇ ends, before relaxing and in one cell of its face, in InO₂, Ge₂O₃ at 1.7 Å", "CoSi₂ ends, before relaxing and in one cell of its face, in Si, Co at 0.8 Å, Si at 1.5 Å"], "other_endings": [], "bonding": "shortest distance across 1.71 Å (Si–O, the film's atom first); contacts within 1.17 times their covalent radii and 0.7 Å of both atoms' shortest: Si–O 6.2 per nm² at 1.71–1.80 Å, Co–In 3.1 per nm² at 2.41–2.55 Å, Si–In 2.1 per nm² at 2.73–2.74 Å", "structure": {"cell_A": [[3.51, 6.539, 0.0], [-11.305, 6.539, 0.0], [0.0, 0.0, 48.0]], "symbols": "In O O Ge Ge O O O O O In In O O Ge Ge O O O O O In In O O Ge Ge O O O O O In In O O Ge Ge O O O O O In In O O Ge Ge O O O O O In In O O Ge Ge O O O O O In In O O Ge Ge O O O O O In In O O Ge Ge O O O O O In In O O Ge Ge O O O O O In In O O Ge Ge O O O O O In In O O Ge Ge O O O O O In In O O Ge Ge O O O O O In In O O Ge Ge O O O O O In In O O Ge Ge O O O O O In In O O Ge Ge O O O O O In Si Co Si Si Co Si Si Co Si Si Co Si Si Co Si Si Co Si Si Co Si Si Co Si Si Co Si Si Co Si Si Co Si Si Co Si Si Co Si Si Co Si Si Co Si Si Co Si Si Co Si Si Co Si Si Co Si Si Co Si Si Co Si Si Co Si Si Co Si Si Co Si Si Co Si Si Co Si Si Co Si Si Co Si Si Co Si Si Co Si Si Co Si Si Co Si", "substrate_atoms": 165, "positions_from_the_learned_potential_A": [[-5.65, 3.27, 7.67], [-5.65, 8.39, 7.46], [-7.08, 4.69, 7.45], [-7.99, 5.06, 8.92], [-4.74, 8.02, 8.92], [-3.9, 6.54, 8.54], [-5.85, 10.54, 9.22], [-3.37, 9.08, 9.22], [-7.03, 5.07, 10.4], [-5.7, 8.01, 10.4], [-5.65, 3.27, 10.82], [-1.43, 6.54, 11.76], [-6.41, 11.38, 12.05], [-2.82, 8.24, 12.05], [-3.82, 8.27, 13.48], [-5.4, 11.34, 13.48], [-4.61, 9.81, 13.48], [-5.15, 7.13, 13.48], [-7.58, 5.95, 13.48], [-2.85, 8.24, 14.95], [-6.37, 11.38, 14.95], [-1.43, 6.54, 15.19], [-2.14, 9.81, 16.18], [-5.66, 8.11, 16.42], [-7.07, 4.97, 16.42], [-8.04, 5.0, 17.89], [-4.69, 8.07, 17.89], [-3.9, 6.54, 17.89], [-5.86, 10.4, 17.89], [-3.36, 9.22, 17.89], [-7.07, 4.97, 19.35], [-5.66, 8.11, 19.35], [-2.14, 9.81, 19.59], [-1.43, 6.54, 20.59], [-6.37, 11.38, 20.83], [-2.85, 8.24, 20.83], [-3.82, 8.27, 22.29], [-5.4, 11.34, 22.29], [-4.61, 9.81, 22.29], [-5.15, 7.13, 22.29], [-7.58, 5.95, 22.29], [-2.85, 8.19, 23.76], [-6.38, 11.43, 23.76], [-1.41, 6.47, 23.98], [-2.16, 9.77, 24.87], [-5.74, 8.2, 25.23], [-6.96, 5.01, 25.25], [-8.08, 5.2, 26.56], [-4.62, 8.01, 26.54], [-8.58, 6.83, 26.4], [-5.86, 10.6, 26.53], [-3.37, 9.22, 26.62], [-7.28, 5.07, 28.15], [-5.51, 7.9, 28.08], [-5.67, 3.48, 28.16], [-7.08, 9.81, 7.67], [0.71, 1.85, 7.46], [-8.51, 11.22, 7.45], [1.89, 5.06, 8.92], [-9.68, 8.02, 8.92], [-8.84, 6.54, 8.54], [0.51, 4.0, 9.22], [-8.31, 9.08, 9.22], [-8.46, 11.6, 10.4], [0.67, 1.47, 10.4], [-7.08, 9.81, 10.82], [-6.37, 6.54, 11.76], [-0.04, 4.84, 12.05], [-7.75, 8.24, 12.05], [-8.76, 8.27, 13.48], [0.96, 4.81, 13.48], [1.76, 3.27, 13.48], [-10.09, 7.13, 13.48], [2.29, 5.95, 13.48], [-7.79, 8.24, 14.95], [-0.01, 4.84, 14.95], [-6.37, 6.54, 15.19], [-7.08, 9.81, 16.18], [0.71, 1.57, 16.42], [-8.5, 11.5, 16.42], [1.83, 5.0, 17.89], [-9.63, 8.07, 17.89], [-8.84, 6.54, 17.89], [0.5, 3.86, 17.89], [-8.3, 9.22, 17.89], [-8.5, 11.5, 19.35], [0.71, 1.57, 19.35], [-7.08, 9.81, 19.59], [-6.37, 6.54, 20.59], [-0.01, 4.84, 20.83], [-7.79, 8.24, 20.83], [-8.76, 8.27, 22.29], [0.96, 4.81, 22.29], [1.76, 3.27, 22.29], [-10.09, 7.13, 22.29], [2.29, 5.95, 22.29], [-7.83, 8.25, 23.78], [0.0, 4.8, 23.78], [-6.36, 6.58, 23.97], [-7.12, 9.87, 24.92], [0.62, 1.55, 25.4], [-8.53, 11.61, 25.34], [1.9, 4.98, 26.86], [-9.54, 8.24, 26.73], [0.78, 6.29, 27.09], [0.65, 3.67, 26.82], [-8.2, 9.4, 26.75], [-8.27, 11.69, 28.24], [-10.11, 8.14, 28.41], [-6.74, 9.82, 28.25], [-0.71, 3.27, 7.67], [-0.72, 8.39, 7.46], [-2.14, 4.69, 7.45], [-3.05, 5.06, 8.92], [0.19, 8.02, 8.92], [1.04, 6.54, 8.54], [-4.43, 4.0, 9.22], [-1.94, 2.54, 9.22], [-2.09, 5.07, 10.4], [-0.76, 8.01, 10.4], [-0.71, 3.27, 10.82], [-0.0, 0.0, 11.76], [-4.98, 4.84, 12.05], [-1.39, 1.7, 12.05], [-2.39, 1.73, 13.48], [-3.97, 4.81, 13.48], [-3.18, 3.27, 13.48], [-0.21, 7.13, 13.48], [-2.64, 5.95, 13.48], [-1.42, 1.7, 14.95], [-4.95, 4.84, 14.95], [3.51, 6.54, 15.19], [-0.71, 3.27, 16.18], [-0.72, 8.11, 16.42], [-2.13, 4.97, 16.42], [-3.11, 5.0, 17.89], [0.25, 8.07, 17.89], [1.04, 6.54, 17.89], [-4.44, 3.86, 17.89], [-1.93, 2.68, 17.89], [-2.13, 4.97, 19.35], [-0.72, 8.11, 19.35], [-0.71, 3.27, 19.59], [3.51, 6.54, 20.59], [-4.95, 4.84, 20.83], [-1.42, 1.7, 20.83], [-2.39, 1.73, 22.29], [-3.97, 4.81, 22.29], [-3.18, 3.27, 22.29], [-0.21, 7.13, 22.29], [-2.64, 5.95, 22.29], [-1.43, 1.68, 23.78], [-4.92, 4.85, 23.76], [-0.0, 0.03, 23.98], [-0.7, 3.21, 25.03], [-0.77, 7.97, 25.33], [-1.92, 4.91, 25.44], [-3.2, 5.03, 26.6], [0.14, 7.88, 26.82], [-3.87, 6.53, 26.1], [-4.47, 3.84, 26.5], [-2.0, 2.46, 26.77], [-2.79, 4.96, 28.3], [-1.07, 8.0, 28.17], [-0.78, 3.12, 28.38], [-5.64, 5.82, 40.55], [-7.51, 6.92, 39.92], [-5.67, 8.02, 39.13], [-7.51, 6.92, 37.62], [-5.68, 8.02, 36.84], [-5.59, 5.86, 36.06], [-5.64, 8.01, 34.52], [-5.58, 5.86, 33.71], [-7.43, 6.98, 32.93], [-5.54, 5.89, 31.36], [-7.43, 7.03, 30.68], [-5.48, 7.94, 29.84], [-3.69, 2.55, 40.55], [-5.56, 3.65, 39.92], [-3.72, 4.75, 39.13], [-5.56, 3.65, 37.62], [-3.73, 4.75, 36.84], [-3.64, 2.59, 36.06], [-3.75, 4.76, 34.53], [-3.66, 2.6, 33.75], [-5.5, 3.71, 32.88], [-3.65, 2.61, 31.45], [-5.46, 3.74, 30.54], [-3.52, 4.88, 29.86], [-3.89, 9.09, 40.55], [-5.75, 10.19, 39.92], [-7.43, 4.75, 39.13], [-5.76, 10.19, 37.62], [-7.43, 4.75, 36.84], [-3.83, 9.13, 36.06], [-7.41, 4.76, 34.51], [-3.84, 9.15, 33.69], [-5.68, 10.24, 32.86], [-3.84, 9.21, 31.34], [-5.8, 10.24, 30.5], [-7.45, 4.9, 29.87], [-1.94, 5.82, 40.55], [-3.8, 6.92, 39.92], [-1.97, 8.02, 39.13], [-3.81, 6.92, 37.62], [-1.97, 8.02, 36.84], [-1.88, 5.86, 36.06], [-2.0, 8.04, 34.52], [-1.91, 5.85, 33.78], [-3.74, 6.98, 32.93], [-1.87, 5.82, 31.5], [-3.63, 7.02, 30.68], [-1.66, 7.9, 29.84], [0.01, 2.55, 40.55], [-1.86, 3.65, 39.92], [-0.02, 4.75, 39.13], [-1.86, 3.65, 37.62], [-0.02, 4.75, 36.84], [0.06, 2.59, 36.06], [-0.04, 4.76, 34.57], [0.08, 2.6, 33.83], [-1.8, 3.68, 33.02], [0.11, 2.57, 31.6], [-1.74, 3.63, 30.73], [0.1, 4.82, 30.27], [-9.35, 5.82, 40.55], [0.09, 0.38, 39.92], [-9.38, 8.02, 39.13], [0.09, 0.38, 37.62], [-9.38, 8.02, 36.84], [-9.29, 5.86, 36.06], [-9.33, 8.02, 34.55], [-9.26, 5.85, 33.71], [0.15, 0.43, 33.14], [-9.25, 5.84, 31.37], [0.16, 0.41, 30.93], [-9.4, 8.06, 29.99], [1.77, 5.82, 40.55], [-0.1, 6.92, 39.92], [-1.78, 1.48, 39.13], [-0.1, 6.92, 37.62], [-1.78, 1.48, 36.84], [1.82, 5.86, 36.06], [-1.78, 1.5, 34.56], [1.83, 5.85, 33.85], [-0.06, 6.96, 33.12], [1.86, 5.82, 31.63], [0.01, 6.91, 30.9], [-1.71, 1.42, 30.3], [-7.59, 9.09, 40.55], [1.85, 3.65, 39.92], [-7.62, 11.29, 39.13], [1.84, 3.65, 37.62], [-7.63, 11.29, 36.84], [-7.54, 9.13, 36.06], [-7.57, 11.29, 34.55], [-7.49, 9.13, 33.78], [1.93, 3.68, 33.08], [-7.53, 9.14, 31.5], [1.91, 3.66, 30.84], [-7.84, 11.53, 29.92]], "relaxed_positions_A": [[-5.65, 3.27, 7.67], [-5.65, 8.39, 7.46], [-7.08, 4.69, 7.45], [-7.99, 5.06, 8.92], [-4.74, 8.02, 8.92], [-3.9, 6.54, 8.54], [-5.85, 10.54, 9.22], [-3.37, 9.08, 9.22], [-7.03, 5.07, 10.4], [-5.7, 8.01, 10.4], [-5.65, 3.27, 10.82], [-1.43, 6.54, 11.76], [-6.41, 11.38, 12.05], [-2.82, 8.24, 12.05], [-3.82, 8.27, 13.48], [-5.4, 11.34, 13.48], [-4.61, 9.81, 13.48], [-5.15, 7.13, 13.48], [-7.58, 5.95, 13.48], [-2.85, 8.24, 14.95], [-6.37, 11.38, 14.95], [-1.43, 6.54, 15.19], [-2.14, 9.81, 16.18], [-5.66, 8.11, 16.42], [-7.07, 4.97, 16.42], [-8.04, 5.0, 17.89], [-4.69, 8.07, 17.89], [-3.9, 6.54, 17.89], [-5.86, 10.4, 17.89], [-3.36, 9.22, 17.89], [-7.07, 4.97, 19.35], [-5.66, 8.11, 19.35], [-2.14, 9.81, 19.59], [-1.43, 6.54, 20.59], [-6.37, 11.38, 20.83], [-2.85, 8.24, 20.83], [-3.82, 8.27, 22.29], [-5.4, 11.34, 22.29], [-4.61, 9.81, 22.29], [-5.15, 7.13, 22.29], [-7.58, 5.95, 22.29], [-2.83, 8.2, 23.73], [-6.38, 11.41, 23.74], [-1.42, 6.49, 24.02], [-2.15, 9.78, 24.9], [-5.71, 8.19, 25.22], [-7.0, 4.96, 25.22], [-8.09, 5.16, 26.56], [-4.61, 8.03, 26.57], [-8.59, 6.77, 26.24], [-5.89, 10.56, 26.57], [-3.36, 9.23, 26.63], [-7.27, 5.07, 28.12], [-5.52, 7.91, 28.08], [-5.66, 3.5, 28.2], [-7.08, 9.81, 7.67], [0.71, 1.85, 7.46], [-8.51, 11.22, 7.45], [1.89, 5.06, 8.92], [-9.68, 8.02, 8.92], [-8.84, 6.54, 8.54], [0.51, 4.0, 9.22], [-8.31, 9.08, 9.22], [-8.46, 11.6, 10.4], [0.67, 1.47, 10.4], [-7.08, 9.81, 10.82], [-6.37, 6.54, 11.76], [-0.04, 4.84, 12.05], [-7.75, 8.24, 12.05], [-8.76, 8.27, 13.48], [0.96, 4.81, 13.48], [1.76, 3.27, 13.48], [-10.09, 7.13, 13.48], [2.29, 5.95, 13.48], [-7.79, 8.24, 14.95], [-0.01, 4.84, 14.95], [-6.37, 6.54, 15.19], [-7.08, 9.81, 16.18], [0.71, 1.57, 16.42], [-8.5, 11.5, 16.42], [1.83, 5.0, 17.89], [-9.63, 8.07, 17.89], [-8.84, 6.54, 17.89], [0.5, 3.86, 17.89], [-8.3, 9.22, 17.89], [-8.5, 11.5, 19.35], [0.71, 1.57, 19.35], [-7.08, 9.81, 19.59], [-6.37, 6.54, 20.59], [-0.01, 4.84, 20.83], [-7.79, 8.24, 20.83], [-8.76, 8.27, 22.29], [0.96, 4.81, 22.29], [1.76, 3.27, 22.29], [-10.09, 7.13, 22.29], [2.29, 5.95, 22.29], [-7.79, 8.26, 23.74], [-0.03, 4.8, 23.74], [-6.36, 6.57, 24.0], [-7.11, 9.86, 24.95], [0.64, 1.56, 25.35], [-8.59, 11.56, 25.22], [1.84, 5.02, 26.75], [-9.52, 8.18, 26.69], [0.63, 6.27, 26.79], [0.64, 3.68, 26.78], [-8.2, 9.36, 26.73], [-8.27, 11.94, 28.0], [-10.11, 8.07, 28.35], [-6.84, 9.77, 28.33], [-0.71, 3.27, 7.67], [-0.72, 8.39, 7.46], [-2.14, 4.69, 7.45], [-3.05, 5.06, 8.92], [0.19, 8.02, 8.92], [1.04, 6.54, 8.54], [-4.43, 4.0, 9.22], [-1.94, 2.54, 9.22], [-2.09, 5.07, 10.4], [-0.76, 8.01, 10.4], [-0.71, 3.27, 10.82], [-0.0, 0.0, 11.76], [-4.98, 4.84, 12.05], [-1.39, 1.7, 12.05], [-2.39, 1.73, 13.48], [-3.97, 4.81, 13.48], [-3.18, 3.27, 13.48], [-0.21, 7.13, 13.48], [-2.64, 5.95, 13.48], [-1.42, 1.7, 14.95], [-4.95, 4.84, 14.95], [3.51, 6.54, 15.19], [-0.71, 3.27, 16.18], [-0.72, 8.11, 16.42], [-2.13, 4.97, 16.42], [-3.11, 5.0, 17.89], [0.25, 8.07, 17.89], [1.04, 6.54, 17.89], [-4.44, 3.86, 17.89], [-1.93, 2.68, 17.89], [-2.13, 4.97, 19.35], [-0.72, 8.11, 19.35], [-0.71, 3.27, 19.59], [3.51, 6.54, 20.59], [-4.95, 4.84, 20.83], [-1.42, 1.7, 20.83], [-2.39, 1.73, 22.29], [-3.97, 4.81, 22.29], [-3.18, 3.27, 22.29], [-0.21, 7.13, 22.29], [-2.64, 5.95, 22.29], [-1.42, 1.7, 23.75], [-4.94, 4.85, 23.74], [0.0, 0.02, 24.0], [-0.71, 3.22, 25.04], [-0.75, 8.06, 25.27], [-1.97, 4.9, 25.4], [-3.2, 5.07, 26.62], [0.14, 7.92, 26.78], [-3.83, 6.57, 26.07], [-4.48, 3.9, 26.52], [-1.95, 2.44, 26.76], [-2.7, 4.97, 28.29], [-1.04, 8.03, 28.12], [-0.73, 3.16, 28.4], [-5.56, 5.77, 40.61], [-7.43, 6.86, 39.98], [-5.59, 7.97, 39.19], [-7.43, 6.86, 37.68], [-5.6, 7.97, 36.9], [-5.51, 5.8, 36.12], [-5.54, 7.95, 34.57], [-5.48, 5.78, 33.78], [-7.33, 6.9, 33.03], [-5.48, 5.9, 31.43], [-7.36, 7.01, 30.75], [-5.45, 7.92, 29.88], [-3.61, 2.5, 40.61], [-5.48, 3.59, 39.98], [-3.64, 4.7, 39.19], [-5.48, 3.59, 37.68], [-3.65, 4.7, 36.9], [-3.56, 2.53, 36.12], [-3.66, 4.67, 34.58], [-3.56, 2.53, 33.74], [-5.42, 3.66, 32.93], [-3.57, 2.71, 31.41], [-5.43, 3.76, 30.58], [-3.42, 4.92, 29.89], [-3.81, 9.03, 40.61], [-5.67, 10.13, 39.98], [-7.35, 4.7, 39.19], [-5.68, 10.13, 37.68], [-7.35, 4.7, 36.9], [-3.75, 9.07, 36.12], [-7.31, 4.69, 34.57], [-3.75, 9.1, 33.7], [-5.62, 10.22, 32.94], [-3.87, 9.29, 31.33], [-5.89, 10.33, 30.56], [-7.46, 4.93, 29.87], [-1.86, 5.77, 40.61], [-3.72, 6.86, 39.98], [-1.89, 7.97, 39.19], [-3.73, 6.86, 37.68], [-1.89, 7.97, 36.9], [-1.8, 5.8, 36.12], [-1.9, 8.0, 34.57], [-1.82, 5.78, 33.84], [-3.66, 6.9, 33.03], [-1.8, 5.82, 31.56], [-3.54, 7.08, 30.74], [-1.55, 7.88, 29.83], [0.09, 2.5, 40.61], [-1.78, 3.59, 39.98], [0.06, 4.7, 39.19], [-1.78, 3.59, 37.68], [0.06, 4.7, 36.9], [0.15, 2.53, 36.12], [0.06, 4.7, 34.62], [0.19, 2.56, 33.83], [-1.69, 3.63, 33.04], [0.3, 2.64, 31.56], [-1.6, 3.69, 30.74], [0.28, 4.87, 30.27], [-9.27, 5.77, 40.61], [0.17, 0.33, 39.98], [-9.3, 7.97, 39.19], [0.17, 0.32, 37.68], [-9.3, 7.97, 36.9], [-9.21, 5.8, 36.12], [-9.24, 7.98, 34.6], [-9.16, 5.8, 33.81], [0.28, 0.37, 33.16], [-9.21, 5.9, 31.48], [0.22, 0.48, 30.92], [-9.31, 8.04, 29.94], [1.85, 5.77, 40.61], [-0.02, 6.86, 39.98], [-1.69, 1.43, 39.19], [-0.02, 6.86, 37.68], [-1.7, 1.43, 36.9], [1.9, 5.8, 36.12], [-1.67, 1.47, 34.59], [1.95, 5.78, 33.92], [0.06, 6.86, 33.22], [1.97, 5.85, 31.71], [0.07, 6.96, 31.0], [-1.64, 1.46, 30.35], [-7.51, 9.03, 40.61], [1.93, 3.59, 39.98], [-7.54, 11.24, 39.19], [1.92, 3.59, 37.68], [-7.54, 11.23, 36.9], [-7.46, 9.07, 36.12], [-7.47, 11.22, 34.62], [-7.38, 9.06, 33.86], [2.07, 3.64, 33.1], [-7.44, 9.04, 31.63], [2.19, 3.74, 30.76], [-7.9, 11.81, 29.66]], "largest_force_eV_per_A": 0.072}, "notes_on_the_results": {"warnings": ["The Fermi level has reached r²SCAN's own conduction band, whose carriers hold it back, so the barriers are less sure. The edges are read just behind the relaxed atoms.", "A negative barrier's size isn't reliable, since the edges were corrected after the charge had settled, and the k-mesh misses the band's extremum. It means that there is little or no barrier, and that the other is about the gap."]}, "run_times": ["structure search with the learned potential PET-MAD and D3 (261 atoms): 850 s on 16 vCPUs (AMD EPYC).", "r²SCAN+rVV10 potentials and edges of a bulk crystal in our DFT code (11 atoms): 6 s on 16 vCPUs (AMD EPYC).", "HSE06 band edges of a bulk crystal in our DFT code (11 atoms): 14 s on 16 vCPUs (Intel Xeon).", "r²SCAN+rVV10 relaxation of a slab in our DFT code, 3 runs (96 to 261 atoms): 143 to 3,155 s each on 16 vCPUs (Intel Xeon).", "r²SCAN+rVV10 single point of a slab in our DFT code (261 atoms): 384 s on 60 vCPUs (Intel Xeon).", "r²SCAN+rVV10 single point of a slab in our DFT code, 2 runs (96 to 165 atoms): 118 to 550 s each on 16 vCPUs (Intel Xeon)."]}